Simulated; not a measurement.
{"material": "amorphous Si₄₃La₃₇Ta₂₀ oxynitride with 39% N", "family": "silicate, aluminate and oxynitride glasses", "design": {"Al": 0, "Mg": 0, "Sr": 0, "La": 37, "Y": 0, "Sc": 0, "Ta": 20, "Ti": 0, "nitrogen": 39}, "nominal_atomic_percent": {"Si": 16.52, "La": 14.22, "Ta": 7.68, "O": 37.56, "N": 24.01}, "method": "One small cell of this glass, which a learned potential quenched from the melt. r²SCAN in the DFT code relaxed the atoms without spin, in a cell whose volume the potential had set, and HSE06 was run on the result. A gap lies between a cell's highest filled and lowest empty levels at Γ, so tail and defect states count. The formation energy is from the elements' crystals and O₂ and N₂ molecules, with no correction. The quench is many orders of magnitude faster than any real melt's, and the glass has no hydrogen or pores, so a deposited film may be denser or lighter. This composition may crystallise, unmix or lose nitrogen when it is really melted.", "check_against_measurements": "None of these values has been checked against measurements.", "atoms_in_the_cell": {"La": 11, "N": 19, "O": 29, "Si": 13, "Ta": 6}, "shows_crystalline_order": false, "formation_energy_ev_per_atom": -2.439, "r2scan_gap_ev": 3.055, "hse06_gap_ev": 3.921, "relaxation": {"converged": true, "steps": 11, "energy_change_ev": -0.278, "largest_force_left_ev_per_angstrom": 0.04}, "structure_from_the_learned_potential": {"cubic_cell_side_angstrom": 10.38, "positions_angstrom": {"La": [[2.251, 3.268, 7.412], [4.31, 9.874, 6.908], [1.419, 6.827, 8.813], [5.22, 7.7, 3.836], [2.235, 8.167, 1.661], [0.593, 0.93, 4.794], [5.89, 8.71, 10.365], [6.59, 2.155, 8.839], [10.004, 1.078, 0.294], [4.105, 3.658, 3.269], [9.194, 4.447, 6.592]], "N": [[3.034, 4.899, 5.488], [8.307, 4.897, 0.07], [0.358, 6.264, 0.674], [8.702, 8.9, 6.269], [7.88, 5.043, 2.547], [8.054, 8.112, 1.04], [2.211, 0.387, 1.402], [3.29, 9.594, 3.93], [4.184, 2.978, 9.216], [4.558, 1.267, 1.904], [3.242, 5.43, 8.113], [0.242, 3.355, 0.571], [7.638, 3.554, 5.018], [0.733, 8.827, 4.944], [2.833, 5.887, 0.459], [3.234, 7.779, 6.179], [7.152, 2.422, 1.175], [2.519, 6.994, 3.688], [7.983, 8.689, 3.82]], "O": [[6.034, 9.386, 5.486], [7.672, 10.248, 9.135], [9.597, 7.343, 8.529], [5.719, 5.348, 4.004], [1.565, 4.574, 3.228], [5.597, 4.574, 1.006], [5.454, 6.281, 9.372], [9.526, 10.248, 2.202], [8.149, 6.131, 5.074], [8.054, 0.82, 5.078], [2.429, 9.085, 8.863], [7.233, 4.97, 7.82], [8.915, 2.71, 8.953], [5.332, 6.35, 6.654], [6.051, 1.849, 3.775], [9.902, 7.092, 2.954], [10.347, 10.058, 8.517], [2.115, 0.5, 6.871], [0.454, 6.01, 5.336], [4.698, 0.37, 9.487], [6.923, 7.812, 8.186], [3.022, 3.4, 1.072], [4.56, 8.1, 1.686], [0.438, 2.751, 6.117], [2.654, 1.8, 3.831], [0.25, 4.621, 8.589], [1.795, 1.33, 9.279], [6.046, 1.743, 6.515], [6.836, 10.247, 1.992]], "Si": [[1.568, 10.355, 8.334], [7.611, 9.604, 5.189], [2.366, 8.347, 4.771], [8.207, 9.306, 2.262], [7.32, 4.986, 4.164], [1.855, 5.635, 4.487], [6.93, 2.061, 5.171], [3.679, 6.111, 6.58], [7.208, 4.148, 1.209], [6.244, 1.402, 2.169], [9.588, 3.998, 9.746], [6.325, 6.274, 7.966], [3.189, 0.575, 2.844]], "Ta": [[8.925, 6.407, 1.385], [4.163, 4.869, 9.916], [3.478, 1.519, 0.149], [8.661, 8.874, 8.158], [9.609, 7.63, 4.744], [1.417, 4.7, 1.29]]}}, "structure_relaxed_by_dft": {"cubic_cell_side_angstrom": 10.38, "positions_angstrom": {"La": [[2.326, 3.27, 7.442], [4.319, 9.785, 6.897], [1.411, 6.771, 8.87], [5.284, 7.707, 3.754], [2.242, 8.135, 1.645], [0.591, 0.912, 4.861], [5.934, 8.726, 10.358], [6.542, 2.162, 8.833], [9.963, 1.089, 0.24], [4.074, 3.651, 3.321], [9.213, 4.454, 6.556]], "N": [[3.056, 4.908, 5.474], [8.283, 4.903, 0.078], [0.377, 6.231, 0.774], [8.711, 8.951, 6.258], [7.876, 5.046, 2.552], [8.028, 8.091, 1.071], [2.223, 0.32, 1.402], [3.31, 9.519, 3.866], [4.147, 3.036, 9.293], [4.545, 1.237, 1.915], [3.269, 5.466, 8.097], [0.184, 3.362, 0.561], [7.598, 3.577, 5.041], [0.756, 8.793, 4.918], [2.807, 5.786, 0.426], [3.251, 7.77, 6.135], [7.149, 2.427, 1.187], [2.491, 6.949, 3.664], [8.038, 8.754, 3.828]], "O": [[6.045, 9.415, 5.45], [7.725, 10.288, 9.159], [9.589, 7.41, 8.562], [5.704, 5.352, 3.992], [1.501, 4.512, 3.28], [5.597, 4.586, 0.982], [5.495, 6.355, 9.342], [9.509, 10.281, 2.126], [8.144, 6.14, 5.057], [8.041, 0.88, 5.098], [2.437, 9.051, 8.833], [7.287, 5.047, 7.828], [8.87, 2.717, 8.927], [5.355, 6.376, 6.651], [6.026, 1.865, 3.773], [9.825, 7.061, 3.003], [10.375, 10.083, 8.482], [2.155, 0.474, 6.882], [0.46, 6.002, 5.363], [4.741, 0.422, 9.523], [6.934, 7.892, 8.13], [2.927, 3.278, 1.23], [4.572, 8.046, 1.623], [0.478, 2.729, 6.132], [2.659, 1.734, 3.865], [0.203, 4.649, 8.574], [1.854, 1.299, 9.287], [5.978, 1.767, 6.496], [6.815, 10.241, 2.011]], "Si": [[1.6, 10.341, 8.345], [7.618, 9.661, 5.181], [2.388, 8.316, 4.719], [8.216, 9.324, 2.244], [7.303, 5.0, 4.171], [1.833, 5.612, 4.494], [6.89, 2.094, 5.171], [3.714, 6.122, 6.558], [7.194, 4.148, 1.224], [6.233, 1.405, 2.169], [9.544, 4.005, 9.713], [6.368, 6.334, 7.941], [3.183, 0.528, 2.842]], "Ta": [[8.914, 6.377, 1.372], [4.226, 4.937, 9.892], [3.478, 1.529, 0.204], [8.679, 8.926, 8.137], [9.599, 7.64, 4.752], [1.398, 4.613, 1.332]]}}, "run_times": ["a learned potential's quench at 7 K/ps in LAMMPS, 4 melts to a run, 4 runs (400 to 401 atoms): 3,192 to 3,405 s each on 4 vCPUs (AMD EPYC).", "a learned potential's quench of 6 small cells in LAMMPS (78 atoms): 214 s on 4 vCPUs (AMD EPYC).", "r²SCAN relaxation, 6 runs (78 to 81 atoms): 41 to 105 s each on 16 vCPUs (AMD EPYC).", "r²SCAN single point, 6 runs (78 to 81 atoms): 7 to 11 s each on 16 vCPUs (AMD EPYC, Intel Xeon).", "HSE06 single point, 6 runs (78 to 81 atoms): 17 to 25 s each on 16 vCPUs (AMD EPYC, Intel Xeon)."]}